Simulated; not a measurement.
{"formula": "Fr4CrTe4", "space_group": "I-42m", "property": "altermagnetism and spin splitting", "method": {"name": "r²SCAN+rVV10", "program": "dft", "known_error": "Its classing of a given order agreed with a second analysis for all 137 antiferromagnets in our tests, so it is as sure as the calculated order and structure."}, "notes": ["The values leave out spin–orbit coupling.", "The remaining notes are on the crystal's structure and ground state.", "Nearly all the compounds of Fr from which the hull is built are copies of like elements' compounds, so a missing competing phase is likelier than usual.", "Without a U, the gap in r²SCAN+rVV10 of a compound with moments on an open d shell can be several times too narrow.", "With spin–orbit coupling a gap in r²SCAN+rVV10 is usually too narrow, so it needn't be nearer the real one than the gap without.", "r²SCAN+rVV10 can choose the wrong magnetic order, or give one to a crystal that really has none."], "caution": "The crystal's structure or ground state is in some doubt; see the notes after the results.", "structure": {"cell": {"a": 7.632, "c": 15.274}, "sites": [["Fr", "8i", 0.1942, 0.1942, 0.3565], ["Cr", "2a", 0, 0, 0], ["Te", "8i", 0.1913, 0.1913, 0.0987]], "relaxed_in": "r²SCAN+rVV10", "starting_structure": "a guess, made by putting other elements into another crystal's structure, with its cell estimated from like compounds, by learned potentials and a fit to DFT's volumes"}, "values": {"is_altermagnet": false, "largest_spin_moment_within_a_sphere_μB": 2.54}, "ground_state": {"method": "r²SCAN+rVV10", "program": "dft", "energy_above_hull_meV_per_atom": 63, "magnetic_order": "antiferromagnetic"}, "notes_on_the_results": {"notes": ["In the calculated order, spins are opposed in all of the Cr–Cr pairs at 7.63 Å and in half at 9.35 Å. The real crystal's pattern can be another.", "It isn't an altermagnet, since a translation takes one spin's atoms to the other's, which makes the two spins' bands the same at every k-point. None of the orders that were searched is one.", "The remaining notes are on the crystal's structure and ground state.", "The ground state's band edges weren't searched for again with spin–orbit coupling, so its gap with that may be too wide."]}}